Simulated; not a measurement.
{"formula": "Ba4Pd", "space_group": "C2/c", "property": "Bader charges", "method": {"name": "r²SCAN+rVV10, with Bader's analysis of the density", "program": "our DFT code", "known_error": "In our tests on over 100 crystals, our DFT code's and VASP's mean charges of an element differed by 0.01 e in the median, and by about 0.3 e at most, in perchlorates, where our DFT code's match a calculation with all the electrons."}, "notes": ["Sites are numbered by element in the order of the structure's list, and are given only where an element's atoms differ by 0.05 e or more.", "A Bader charge is not an oxidation state: in a salt it's usually smaller, and in an alloy it also counts how the atoms share the space.", "Our own script averages the atoms' charges, and gives any maximum of the density on a bond between two like atoms of a non-metal or metalloid to those atoms.", "Electrons between the atoms, as in an electride, count as an atom's unless the density has a maximum there."], "caution": "The crystal's structure or ground state is in some doubt; see the notes after the results.", "values": {"mean_charges_e": {"Ba": 0.45, "Pd": -1.81}, "charges_of_unlike_sites_e": {"Ba1": 0.27, "Ba2": 0.64}, "mean_basin_volumes_Å3": {"Ba": 55.6, "Pd": 45.0}}, "structure": {"cell": {"a": 9.081, "b": 18.095, "c": 7.915, "beta": 124.64}, "sites": [["Ba", "8f", 0.2452, 0.0643, 0.2486], ["Ba", "8f", 0.2455, 0.1915, 0.7328], ["Pd", "4e", 0, 0.1838, 0.25]], "relaxed_in": "r²SCAN+rVV10", "starting_structure": "a guess, made by putting other elements into another crystal's structure, and relaxing or resizing it with learned potentials"}, "ground_state": {"method": "r²SCAN+rVV10", "program": "our DFT code", "energy_above_hull_meV_per_atom": 0, "magnetic_order": "none"}, "notes_on_the_results": {"notes": ["The remaining notes are on the crystal's structure and ground state.", "No moments are counted, by the atomic spheres and the net moment, but the run that gives the ground state's energy is spin-polarised, which the real crystal may not be. Its spin density's absolute value adds up to 0.22 μB per atom. Other results here may be for a state without spin."]}, "run_times": {"this_property": ["Our DFT code, r²SCAN+rVV10 single point with Bader charges (10 atoms, 189 k-points, spin-polarised): 4.5 min on 16 vCPUs (AMD EPYC)."]}}